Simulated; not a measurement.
{"series": "Thermal ALD from Co(CO)3(NO) and SiCl4 and then H2", "what_changes": "the film or its face", "about": "These values are gathered from the members' own records, and the series may have further members that aren't given here. A pair of members is compared in the methods that have both. The methods disagree on it if two put it in opposite orders, each by more than any stated margin, and it's otherwise too close to tell if one is within that margin. Signs are counted likewise. A percentage is null where the mean size is within the margin. Agreement between methods doesn't show that they're right.", "quantities": [{"quantity": "the width of the film's window of self-limited growth up to 400 °C, in K (25 for each temperature in it)", "methods_and_checks": ["Our own mean-field simulations of thermal ALD on one face of the film, every 25 °C from 50 to 650 °C, with rate constants from plane-wave DFT: rev-vdW-DF2's structures and vibrations, and each functional's single points. Doses are 10 Pa of the precursor for 2 s and 100 Pa of each co-reactant for 10 s. optB88-vdW is close kin to rev-vdW-DF2, and RPBE has no dispersion, which can give a molecule a false barrier to landing. The model has only the film's own surface and buries free carbon only where a quantity says so, so it can miss the decomposition that ends a real window. It assumes that by-products never return, so that an uphill cycle can run, that a dose of Si or B limits itself, and that just one layer of a compound film can react in a cycle, and mixes freely. It also assumes that H and a co-reactant's own species don't crowd the precursor's, though in DFT's layers they do. Many windows rest on that, so a note gives rev-vdW-DF2's value with shared crowding where it differs. Each cycle has its own list of steps, whose choice can change a carbon-bearing precursor's growth hundreds of times, and decide whether there is any. A full layer can jam, since a step's products need their whole size in it, which can give a false lack of growth. Growth can be very sensitive to those sizes: making one residue 7% smaller cut one cycle's a hundredfold, and giving fragments that differ only in H their own sizes, in place of one, moved some onsets by over 200 K, in several functionals alike. Growth counts as the film's where it's near its composition, the precursor doesn't go on depositing with its residues, and no one foreign solid stays favoured, with over one atom a nm² of its foreign elements on the face, through all the doses (in unlimited growth, the precursor's) of the last cycle, or of most of the last ones where they swing. One usually is after some dose, so a real film may be impure. Growth doesn't count as self-limited where a longer dose of the precursor, or of a co-reactant with Al or Zn, was found to raise the deposit steeply, to several layers. All four functionals put every checked deposition from a halide, a carbonyl or RuO4 too far uphill, by about half of its enthalpy's mean size, so a lack of growth, or etching, may be false even where they agree. This model missed our pass mark against published processes (70% of each outcome right, and temperatures within 50 K, better than guessing their median and 75% in order). So did an earlier version, whose cases guided its changes. It ran at its own doses, on flat faces, and is fitted to no case, but wasn't built blind to any. Growth counted, self-limited or not, at any temperature that the paper tried, unless one foreign solid stayed favoured. The figures are rev-vdW-DF2's. Its new cases are too few for a pass. Of 6 processes that grew the metal, it grew it in 3, but all of those are just old cases with one more dose. In 6 that grew an oxide or a nitride, it grew no metal, but nothing else either. For 7 precursors, its temperatures of decomposition were a mean 219 K from the published ones (42% of the absolute temperature; +162 K with its sign), or 120 K (23%; +40 K) if their carbon can become graphite, against 85 K for guessing their median. Many of the published ones are only upper bounds, and one is disputed. On the old cases, which are no test of the changes, it grew the metal in 19 of the 24 that did (RPBE in 4, and rev-vdW-DF2 in 2 if every adsorbate crowds every other), and wrongly in 3 of the 11 that didn't. It was off by 78 K (16%; +58 K) in 18 lowest reported temperatures of growth, against 47 K for guessing, and by 267 K (50%; +255 K) in 8 of decomposition, or 126 K (24%; +37 K) with graphite, against 86 K. Temperatures outside 50 to 650 °C count as those ends, and without graphite 9 of the 15 precursors didn't decompose below 650 °C. Most of the processes that grew the metal burn the ligands of Ru, Rh or Ir, and none confirms the model's growth from a chloride, or of a silicide or an aluminide. The model also missed our pass mark on published processes for Co, Cu, Ni, Pt, W and four nitrides, with no silicide or aluminide among them. They were listed beforehand, but the model was then changed after runs on closely related cycles, and a few weren't calculated. In rev-vdW-DF2 it grew the metal in 13 of 15 that did (7 if every adsorbate crowds every other, and 4 in RPBE), though two of those were only a Cu precursor's own decomposition. The count stayed at 13 until more of nitrogen's steps were added, which made it 14, but that came after these results had been seen, so the gain is no test. It grew the metal in just 2 of 12 more that had been set aside as poorer tests. It grew a conducting nitride in 2 of 10 that did, and only from 450 °C. Of 28 that gave an oxide, another nitride or nothing, it wrongly grew the conductor in 11 (4 with that crowding), and nothing in 14. With O₂ or O₃ as the only co-reactant, all 12 processes of Co, Cu, Ni and W really gave oxides, but it gave the metal in 7. It was off by a mean 122 K (23% of the absolute temperature; +89 K with its sign) in 11 lowest reported temperatures of growth, most of all on the nitrides, against 79 K for guessing their median. In 11 temperatures of decomposition, many only bounds and none on Cu or Ni, it was off by 264 K (51%; +264 K), or 135 K (26%; +84 K) with graphite, against 66 K. Those figures count as 650 °C the 2 that didn't grow below that, and the 7 that didn't decompose (1 with graphite)."], "members": [{"member": "CoSi(100)", "note": "Any metal from the precursor by itself grows at this compound face's rates, though it would soon cover the face, so such growth may be false. The precursor's carbon has no sink in the model's main runs, so any that stays shuts the face, and limits the growth by assumption. A lack of deposition by the precursor alone, or a window's upper end, is therefore no sign that it's stable. In the other limit, if its carbon can also become graphite with no barrier, which may be too easy, the precursor alone first goes on depositing at 200 °C in rev-vdW-DF2. Only bare C atoms and chains become graphite, so any other fragments can jam the face, and delay that by over 100 K. Growth counts as self-limited at 350 to 425 °C in optB88-vdW, but may not be saturated, since at up to 100 K less the deposit rises steeply with a longer dose. At 150 °C in r²SCAN+rVV10 the cycles don't settle, but swing, and their mean is given. Such swings need the model's uniform layer, and may not be real. Near or below the simulated amounts of O*, DFT's layers rebuild the face or react, so their saturation is unsure, and a real face may go on reacting.", "rev-vdW-DF2": 0.0, "r²SCAN+rVV10": 0.0, "optB88-vdW": 0.0, "RPBE": 0.0}, {"member": "CoSi₂(110)", "note": "The precursor's carbon has no sink in the model's main runs, so any that stays shuts the face, and limits the growth by assumption. A lack of deposition by the precursor alone, or a window's upper end, is therefore no sign that it's stable. In the other limit, if its carbon can also become graphite with no barrier, which may be too easy, the precursor alone still stops up to 650 °C in rev-vdW-DF2. Other residues, or fragments that don't reach bare C, can still shut the face, so that is no sign of stability either. Near or below the simulated amounts of N* and O*, DFT's layers rebuild the face or react, so their saturation is unsure, and a real face may go on reacting.", "rev-vdW-DF2": 0.0, "r²SCAN+rVV10": 0.0, "optB88-vdW": 0.0, "RPBE": 0.0}, {"member": "CoSi₂(111)", "note": "The precursor's carbon has no sink in the model's main runs, so any that stays shuts the face, and limits the growth by assumption. A lack of deposition by the precursor alone, or a window's upper end, is therefore no sign that it's stable. In the other limit, if its carbon can also become graphite with no barrier, which may be too easy, the precursor alone still stops up to 650 °C in rev-vdW-DF2. Other residues, or fragments that don't reach bare C, can still shut the face, so that is no sign of stability either. Near or below the simulated amounts of O*, DFT's layers rebuild the face or react, so their saturation is unsure, and a real face may go on reacting.", "rev-vdW-DF2": 0.0, "r²SCAN+rVV10": 0.0, "optB88-vdW": 0.0, "RPBE": 0.0}], "agreement": {"margin": 25.0, "all methods but RPBE": {"on_each_member's_sign": {"agree": 0, "disagree": 0, "too_close_to_tell": 3}, "on_each_pair's_order": {"agree": 0, "disagree": 0, "too_close_to_tell": 3}}, "all methods": {"on_each_member's_sign": {"agree": 0, "disagree": 0, "too_close_to_tell": 3}, "on_each_pair's_order": {"agree": 0, "disagree": 0, "too_close_to_tell": 3}}, "r²SCAN+rVV10 against rev-vdW-DF2": {"on_each_member's_sign": {"agree": 0, "disagree": 0, "too_close_to_tell": 3}, "on_each_pair's_order": {"agree": 0, "disagree": 0, "too_close_to_tell": 3}, "mean_difference": 0.0, "mean_absolute_difference_as_percent_of_the_mean_size": null, "mean_absolute_difference_in_changes_between_members_as_percent_of_their_mean_size": null}, "optB88-vdW against rev-vdW-DF2": {"on_each_member's_sign": {"agree": 0, "disagree": 0, "too_close_to_tell": 3}, "on_each_pair's_order": {"agree": 0, "disagree": 0, "too_close_to_tell": 3}, "mean_difference": 0.0, "mean_absolute_difference_as_percent_of_the_mean_size": null, "mean_absolute_difference_in_changes_between_members_as_percent_of_their_mean_size": null}, "RPBE against rev-vdW-DF2": {"on_each_member's_sign": {"agree": 0, "disagree": 0, "too_close_to_tell": 3}, "on_each_pair's_order": {"agree": 0, "disagree": 0, "too_close_to_tell": 3}, "mean_difference": 0.0, "mean_absolute_difference_as_percent_of_the_mean_size": null, "mean_absolute_difference_in_changes_between_members_as_percent_of_their_mean_size": null}}}]}